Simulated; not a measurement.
{"formula": "Eu4P2I3", "space_group": "P-3m1", "property": "Bader charges", "method": {"name": "r²SCAN+rVV10, with Bader's analysis of the density", "program": "our DFT code", "known_error": "In our tests on over 100 crystals, our DFT code's and VASP's mean charges of an element differed by 0.01 e in the median, and by about 0.3 e at most, in perchlorates, where our DFT code's match a calculation with all the electrons."}, "notes": ["Sites are numbered by element in the order of the structure's list, and are given only where an element's atoms differ by 0.05 e or more.", "A Bader charge is not an oxidation state: in a salt it's usually smaller, and in an alloy it also counts how the atoms share the space.", "Our own script averages the atoms' charges, and gives any maximum of the density on a bond between two like atoms of a non-metal or metalloid to those atoms.", "Electrons between the atoms, as in an electride, count as an atom's unless the density has a maximum there.", "The values leave out spin–orbit coupling.", "The remaining notes are on the crystal's structure and ground state.", "r²SCAN can make the volume of a compound of divalent Eu 5% too small."], "caution": "The crystal's structure or ground state is in some doubt; see the notes after the results.", "structure": {"cell": {"a": 4.339, "c": 18.265}, "sites": [["Eu", "2c", 0, 0, 0.2981], ["Eu", "2d", "1/3", "2/3", 0.1266], ["P", "2d", "1/3", "2/3", 0.7943], ["I", "1a", 0, 0, 0], ["I", "2d", "1/3", "2/3", 0.4068]], "relaxed_in": "r²SCAN+rVV10", "starting_structure": "a guess, made by putting other elements into another crystal's structure, and relaxing or resizing it with learned potentials"}, "values": {"mean_charges_e": {"Eu": 1.48, "P": -1.85, "I": -0.73}, "charges_of_unlike_sites_e": {"Eu1": 1.53, "Eu2": 1.42, "I1": -0.82, "I2": -0.69}, "mean_basin_volumes_Å3": {"Eu": 20.9, "P": 35.8, "I": 47.5}}, "ground_state": {"method": "r²SCAN+rVV10", "program": "our DFT code", "energy_above_hull_meV_per_atom": 0, "magnetic_order": "ferromagnetic", "kind_of_order_is_decided_in_this_method": false}, "notes_on_the_results": {"notes": ["The remaining notes are on the crystal's structure and ground state.", "The magnetic order is undecided, since the lowest states are too close to rank with confidence.", "r²SCAN puts europium's filled 4f states too high, which often closes a gap, and then makes its magnetic order unreliable. In that functional the crystal's electrons nearly fill whole bands, so the real one may well be a semiconductor.", "Spin–orbit coupling takes the ground state's density of states at the Fermi level from 1.32 to 2.37 per eV per atom. So large a change may come from a sharp peak, and is then unreliable.", "r²SCAN+rVV10 can choose the wrong magnetic order in a metal."]}, "run_times": {"this_property": ["Our DFT code, r²SCAN+rVV10 single point with Bader charges (9 atoms, 450 k-points, spin-polarised): 3.9 min on 16 vCPUs (Intel Xeon)."]}}